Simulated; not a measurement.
{"material": "P6₃/mmc C(0001) on P4/nmm Ba₂OTe(001)", "family": "metals on semiconductors and insulators", "design": {"substrate": "Ba2OTe", "film": "C P6_3/mmc", "fit": 1}, "method": "One abrupt interface between two stoichiometric slabs in vacuum, at 0 K, with the film strained to the substrate. Indices are on the axes of each space group's standard setting. Each crystal was relaxed beforehand in r²SCAN+rVV10 in VASP. The learned potential PET-MAD ranked its faces and endings, and with D3 chose the arrangement, and but for magnetic metals and some other magnets set the film's thinning and inner displacements and each slab's far face, which DFT holds as they are. r²SCAN+rVV10 in our DFT code (PAW, 480 eV, dipole correction) relaxed up to 6 Å on each side of the interface, and the same atoms of each slab alone, for up to three pairs of endings. The values are those of the pair with the highest work of separation less the cost of its two cuts, which is the potential's less what the bare slabs gain in DFT. Band edges are those of the unstrained bulk crystals in HSE06, plus any spin–orbit shift from r²SCAN in VASP, lined up by the atoms' potentials in each slab's middle, and followed to the interface along any field there.", "check_against_measurements": {"summary": "The barriers were compared with published measurements on 249 pairs, whatever face was measured and with a pair's two barriers related by its measured gap, and were 0.45 eV off for electrons and 0.53 for holes (root mean square), with the largest misses on wide gaps. Their differences between two substrates under one metal beat predicting none, though for electrons only narrowly without the gaps of over 5 eV, but those between two metals on one substrate didn't: they were 0.44 eV off against 0.38, though 70% of those measured at 0.2 eV or more had the right sign. The works were compared with those of 62 pairs, mostly from liquid drops on ceramics or glass and then raised by 28% (the median by which the solid metals' calculated surface energies exceed their liquids' measured surface tensions), and were 0.76 J/m² too high on average, most of all on nitrides, SiC and diamond, and their differences were worse than predicting none (1.04 against 0.54 J/m²). The dipole is unchecked. Where two metals' barriers were calculated to differ by 0.65 eV or more, the measured difference was typically a third of that, so a ranking of metals is the calculation's, and may not hold in real contacts. The 25 electron barriers that were calculated at 0.6 eV or less, with 1.5 eV or more for holes, were 0.5 eV too low on average. About a fifth of the library was added after this comparison: most of its magnets, ordered alloys and semimetals, every crystal of over 24 atoms, and those with Pr, Nd or a noble gas. Eleven electron barriers with those metals, seven of them Cr's, were then 0.77 eV off, or 0.43 without Cr on BN, which was 2.2 eV too low. Three more were stopped unfinished.", "properties": {"electron barrier": {"bar": "missed, with an error in a change of substrate of 0.63 eV, against a bar of 0.40 and 1.31 for predicting no change", "least_change_taken_as_resolved": "0.65 eV"}, "hole barrier": {"bar": "missed, with an error in a change of substrate of 0.80 eV, against a bar of 0.40 and 1.71 for predicting no change", "least_change_taken_as_resolved": "0.8 eV"}}, "failed": {"a barrier's change between two metals on one substrate": "an error of 0.44 eV, against a bar of 0.40 and 0.38 for predicting no change", "work of separation": "an error in a change of 1.04 J/m², against a bar of 0.45 and 0.54 for predicting no change"}}, "known_limit": "Against measurements of liquid metals on crystals with a gap, this method's works of separation did worse than predicting no change. They are those of ideal, clean faces, and can be many times the measured ones, above all on diamond, SiC and nitrides.", "warnings": ["Nothing tests how far the two crystals would react in time, or whether this interface could be grown. Other faces, endings or oxygen contents can give very different values."], "caution": "Some of these results are doubtful; see the notes after them.", "substrate": {"formula": "Ba2OTe", "space_group": "P4/nmm", "lattice_lengths_A": [5.042, 5.042, 9.982], "face": "(001)", "cells_in_the_ending": 1, "outer_planes_before_relaxing": "Ba, Te at 0.4 Å, O at 2.4 Å", "on_the_relaxed_bare_face": "each element's outermost atom lies at a depth of 0.0 Å for Ba, 0.3 Å for Te and 2.4 Å for O", "hse06_gap_eV": 2.42, "r2scan_rvv10_gap_without_spin_orbit_coupling_eV": 2.1, "spin_orbit_coupling_included": true, "bare_ionisation_energy_eV": 4.35, "bare_electron_affinity_eV": 1.94}, "film": {"formula": "C", "space_group": "P6_3/mmc", "lattice_lengths_A": [2.456, 2.456, 6.64], "face": "(0001)", "cells_in_the_ending": 1, "outer_planes_before_relaxing": "C₂, C₂ at 3.3 Å", "note": "The lattice lengths are the unstrained crystal's, and the bare levels the strained film's.", "bare_work_function_eV": 4.17}, "fit": "15 cells of C(0001) on 3 of Ba₂OTe(001), with [11-20] along [110], in 76.3 Å² and 168 atoms; the film is strained by +0.6% and −3.2% in the plane and +0.0% along its normal", "values": {"electron_barrier_eV": 2.17, "hole_barrier_eV": 0.25, "work_of_separation_J_per_m2": 0.31, "shortest_distance_across_A": 3.57, "interface_dipole_eV": 0.07}, "standard_errors": {"electron_barrier_eV": 0.09, "hole_barrier_eV": 0.09, "interface_dipole_eV": 0.09}, "definitions": {"electron_barrier_eV": "The substrate's conduction edge less the Fermi level.", "hole_barrier_eV": "The Fermi level less the substrate's valence edge.", "work_of_separation_J_per_m2": "The energy to part the interface into two relaxed slabs, with the film still strained.", "shortest_distance_across_A": "The shortest distance between an atom of the substrate and one of the film.", "interface_dipole_eV": "How far joining raises the film's levels against the substrate's, from where a common vacuum level puts them.", "standard_errors": "Rough allowances for tied endings, a field in a slab, charge in r²SCAN's bands or a semimetal's gap on the k-mesh. They aren't statistical, and leave out the method's own error."}, "search": ["the learned potential PET-MAD, with D3's dispersion, relaxed 32 placings, and has a work of separation of 0.17 J/m² for this one", "Ba₂OTe ends, before relaxing and in one cell of its face, in Ba, Te at 0.4 Å, O at 2.4 Å", "C ends, before relaxing and in one cell of its face, in C₂, C₂ at 3.3 Å"], "other_endings": [], "bonding": "shortest distance across 3.57 Å (C–Ba, the film's atom first); contacts within 1.17 times their covalent radii and 0.7 Å of both atoms' shortest: none", "structure": {"cell_A": [[5.042, 5.042, 0.0], [-10.083, 5.042, 0.0], [0.0, 0.0, 44.8]], "symbols": "Ba Te O Ba Ba O Te Ba Ba Te O Ba Ba O Te Ba Ba Te O Ba Ba O Te Ba Ba Te O Ba Ba O Te Ba Ba Te O Ba Ba O Te Ba Ba Te O Ba Ba O Te Ba C C C C C C C C C C C C C C C C C C C C C C C C C C C C C C C C C C C C C C C C C C C C C C C C C C C C C C C C C C C C C C C C C C C C C C C C C C C C C C C C C C C C C C C C C C C C C C C C C C C C C C C C C C C C C C C C C C C C C C C C", "substrate_atoms": 48, "positions_from_the_learned_potential_A": [[-5.04, 7.57, 6.97], [-2.52, 5.04, 7.29], [-5.04, 7.57, 9.35], [-5.05, 5.04, 10.26], [-2.53, 7.56, 10.25], [-2.52, 5.04, 11.13], [-5.04, 7.56, 13.22], [-2.52, 5.04, 13.57], [-5.04, 7.56, 16.89], [-2.52, 5.04, 17.24], [-5.04, 7.56, 19.33], [-5.04, 5.04, 20.24], [-2.52, 7.55, 20.24], [-2.52, 5.03, 21.13], [-5.04, 7.54, 23.13], [-2.51, 5.02, 23.54], [0.0, 2.52, 6.97], [-7.56, 5.04, 7.29], [0.0, 2.53, 9.35], [5.04, 5.04, 10.26], [2.51, 2.52, 10.25], [-7.56, 5.04, 11.13], [0.0, 2.52, 13.22], [-7.56, 5.04, 13.57], [0.0, 2.52, 16.89], [-7.56, 5.04, 17.24], [0.0, 2.52, 19.33], [-5.04, 10.08, 20.24], [-7.56, 7.55, 20.24], [-7.56, 5.03, 21.13], [0.01, 2.5, 23.14], [-7.56, 5.02, 23.53], [-5.04, 2.52, 6.97], [2.52, 5.04, 7.29], [-5.04, 2.53, 9.35], [-0.01, 5.04, 10.26], [-2.53, 2.52, 10.25], [2.52, 5.04, 11.13], [-5.04, 2.52, 13.22], [2.52, 5.04, 13.57], [-5.04, 2.52, 16.89], [2.52, 5.04, 17.24], [-5.04, 2.52, 19.33], [0.0, 5.04, 20.24], [-2.52, 2.51, 20.24], [2.52, 5.03, 21.13], [0.01, 7.54, 23.12], [2.53, 5.02, 23.53], [-8.45, 5.92, 37.83], [0.63, 1.88, 37.83], [-8.45, 5.97, 34.28], [0.29, 0.59, 34.28], [-8.49, 5.96, 30.81], [0.59, 1.92, 30.81], [-8.54, 6.01, 27.42], [0.19, 0.64, 27.41], [0.96, 3.23, 37.83], [-0.04, 4.24, 37.83], [0.96, 3.28, 34.28], [-0.39, 2.95, 34.28], [0.93, 3.27, 30.81], [-0.08, 4.28, 30.81], [0.87, 3.32, 27.42], [-0.48, 2.99, 27.42], [-5.09, 9.28, 37.83], [3.99, 5.24, 37.83], [-5.09, 9.33, 34.28], [3.65, 3.96, 34.28], [-5.12, 9.32, 30.82], [3.96, 5.28, 30.82], [-5.18, 9.38, 27.41], [3.56, 4.0, 27.42], [-0.72, 1.55, 37.83], [-1.72, 2.55, 37.83], [-0.72, 1.6, 34.28], [-2.07, 1.27, 34.28], [-0.76, 1.59, 30.82], [-1.75, 2.6, 30.82], [-0.81, 1.64, 27.42], [-2.16, 1.32, 27.42], [-1.39, 3.91, 37.83], [-2.39, 4.91, 37.83], [-1.39, 3.95, 34.28], [-2.74, 3.62, 34.28], [-1.43, 3.95, 30.82], [-2.43, 4.95, 30.81], [-1.48, 3.99, 27.43], [-2.83, 3.66, 27.43], [-6.77, 7.6, 37.83], [2.31, 3.56, 37.83], [-6.77, 7.65, 34.28], [1.97, 2.27, 34.28], [-6.81, 7.64, 30.82], [2.27, 3.6, 30.81], [-6.86, 7.69, 27.43], [1.87, 2.32, 27.42], [2.64, 4.91, 37.83], [1.64, 5.92, 37.83], [2.64, 4.96, 34.28], [1.29, 4.63, 34.28], [2.61, 4.95, 30.81], [1.61, 5.96, 30.82], [2.55, 5.0, 27.42], [1.2, 4.67, 27.42], [-3.07, 2.22, 37.83], [-4.07, 3.23, 37.83], [-3.07, 2.27, 34.28], [0.62, 6.98, 34.28], [-3.11, 2.27, 30.82], [-4.11, 3.27, 30.82], [-3.17, 2.31, 27.43], [0.52, 7.02, 27.43], [-3.74, 4.58, 37.83], [-4.75, 5.58, 37.83], [-3.74, 4.62, 34.28], [-5.09, 4.29, 34.28], [-3.78, 4.62, 30.81], [-4.78, 5.62, 30.81], [-3.83, 4.67, 27.43], [-5.18, 4.34, 27.42], [0.29, 5.59, 37.83], [-0.71, 6.59, 37.83], [0.29, 5.63, 34.28], [-1.06, 5.3, 34.28], [0.26, 5.62, 30.82], [-0.74, 6.63, 30.81], [0.2, 5.67, 27.43], [-1.15, 5.34, 27.43], [-5.43, 2.9, 37.83], [-6.43, 3.9, 37.83], [-5.42, 2.94, 34.28], [-1.73, 7.65, 34.28], [-5.46, 2.94, 30.81], [-6.46, 3.94, 30.82], [-5.52, 2.99, 27.43], [-1.82, 7.7, 27.43], [-6.1, 5.25, 37.83], [-7.1, 6.25, 37.83], [-6.09, 5.29, 34.28], [-7.44, 4.96, 34.28], [-6.13, 5.29, 30.82], [-7.14, 6.3, 30.82], [-6.18, 5.34, 27.42], [-7.54, 5.01, 27.42], [-2.06, 6.26, 37.83], [-3.07, 7.26, 37.83], [-2.06, 6.3, 34.28], [-3.41, 5.97, 34.28], [-2.1, 6.3, 30.8], [-3.1, 7.3, 30.82], [-2.15, 6.35, 27.43], [-3.5, 6.02, 27.43], [-2.74, 8.61, 37.83], [-8.78, 4.57, 37.83], [-2.73, 8.66, 34.28], [-4.08, 8.32, 34.28], [-2.77, 8.65, 30.82], [-8.81, 4.61, 30.81], [-2.83, 8.7, 27.42], [-4.18, 8.37, 27.42], [-4.42, 6.93, 37.83], [-5.42, 7.93, 37.83], [-4.41, 6.97, 34.28], [-5.76, 6.64, 34.28], [-4.45, 6.97, 30.81], [-5.46, 7.97, 30.83], [-4.51, 7.02, 27.42], [-5.85, 6.69, 27.42]], "relaxed_positions_A": [[-5.04, 7.57, 6.97], [-2.52, 5.04, 7.29], [-5.04, 7.57, 9.35], [-5.05, 5.04, 10.26], [-2.53, 7.56, 10.25], [-2.52, 5.04, 11.13], [-5.04, 7.56, 13.22], [-2.52, 5.04, 13.57], [-5.04, 7.56, 16.89], [-2.52, 5.04, 17.24], [-5.04, 7.56, 19.33], [-5.04, 5.04, 20.24], [-2.52, 7.56, 20.24], [-2.52, 5.04, 21.16], [-5.04, 7.56, 23.2], [-2.52, 5.04, 23.55], [0.0, 2.52, 6.97], [-7.56, 5.04, 7.29], [0.0, 2.53, 9.35], [5.04, 5.04, 10.26], [2.51, 2.52, 10.25], [-7.56, 5.04, 11.13], [0.0, 2.52, 13.22], [-7.56, 5.04, 13.57], [0.0, 2.52, 16.89], [-7.56, 5.04, 17.24], [0.0, 2.52, 19.33], [-5.04, 10.08, 20.23], [-7.56, 7.56, 20.23], [-7.56, 5.04, 21.15], [-0.0, 2.52, 23.2], [-7.57, 5.04, 23.54], [-5.04, 2.52, 6.97], [2.52, 5.04, 7.29], [-5.04, 2.53, 9.35], [-0.01, 5.04, 10.26], [-2.53, 2.52, 10.25], [2.52, 5.04, 11.13], [-5.04, 2.52, 13.22], [2.52, 5.04, 13.57], [-5.04, 2.52, 16.89], [2.52, 5.04, 17.24], [-5.04, 2.52, 19.33], [-0.0, 5.04, 20.24], [-2.52, 2.52, 20.24], [2.52, 5.04, 21.15], [-0.0, 7.56, 23.2], [2.52, 5.04, 23.54], [-8.54, 5.93, 37.35], [0.54, 1.89, 37.35], [-8.54, 5.97, 33.8], [0.19, 0.6, 33.8], [-8.5, 5.99, 30.47], [0.59, 1.95, 30.47], [-8.52, 5.96, 27.11], [0.22, 0.59, 27.11], [0.87, 3.24, 37.35], [-0.13, 4.24, 37.35], [0.87, 3.28, 33.8], [-0.48, 2.95, 33.8], [0.92, 3.3, 30.47], [-0.09, 4.3, 30.47], [0.9, 3.28, 27.11], [-0.45, 2.95, 27.11], [-5.18, 9.29, 37.35], [3.9, 5.25, 37.35], [-5.18, 9.33, 33.8], [3.55, 3.96, 33.8], [-5.13, 9.35, 30.47], [3.95, 5.31, 30.47], [-5.15, 9.33, 27.11], [3.58, 3.96, 27.11], [-0.81, 1.56, 37.35], [-1.82, 2.56, 37.35], [-0.81, 1.6, 33.8], [-2.16, 1.27, 33.8], [-0.76, 1.62, 30.47], [-1.77, 2.62, 30.47], [-0.78, 1.6, 27.11], [-2.13, 1.27, 27.11], [-1.48, 3.91, 37.35], [-2.49, 4.91, 37.35], [-1.48, 3.96, 33.8], [-2.83, 3.63, 33.8], [-1.44, 3.97, 30.47], [-2.44, 4.97, 30.47], [-1.45, 3.95, 27.09], [-2.8, 3.62, 27.09], [-6.86, 7.61, 37.35], [2.22, 3.57, 37.35], [-6.86, 7.65, 33.8], [1.87, 2.28, 33.8], [-6.81, 7.67, 30.47], [2.27, 3.63, 30.47], [-6.83, 7.65, 27.11], [1.9, 2.28, 27.11], [2.55, 4.92, 37.35], [1.55, 5.92, 37.35], [2.55, 4.96, 33.8], [1.2, 4.63, 33.8], [2.6, 4.98, 30.47], [1.59, 5.98, 30.47], [2.58, 4.96, 27.11], [1.23, 4.63, 27.11], [-3.17, 2.23, 37.35], [-4.17, 3.23, 37.35], [-3.16, 2.28, 33.8], [0.53, 6.99, 33.8], [-3.12, 2.29, 30.47], [-4.12, 3.29, 30.47], [-3.13, 2.27, 27.1], [0.56, 6.98, 27.11], [-3.84, 4.58, 37.35], [-4.84, 5.59, 37.35], [-3.83, 4.63, 33.8], [-5.18, 4.3, 33.8], [-3.79, 4.64, 30.47], [-4.79, 5.64, 30.47], [-3.81, 4.62, 27.09], [-5.16, 4.29, 27.1], [0.2, 5.59, 37.35], [-0.81, 6.59, 37.35], [0.2, 5.64, 33.8], [-1.15, 5.31, 33.8], [0.25, 5.65, 30.47], [-0.76, 6.65, 30.47], [0.23, 5.63, 27.1], [-1.12, 5.3, 27.09], [-5.52, 2.9, 37.35], [-6.52, 3.91, 37.35], [-5.52, 2.95, 33.8], [-1.82, 7.66, 33.8], [-5.47, 2.96, 30.47], [-6.47, 3.96, 30.47], [-5.49, 2.94, 27.11], [-1.8, 7.65, 27.1], [-6.19, 5.26, 37.35], [-7.19, 6.26, 37.35], [-6.19, 5.3, 33.8], [-7.54, 4.97, 33.8], [-6.14, 5.31, 30.47], [-7.15, 6.32, 30.47], [-6.16, 5.29, 27.1], [-7.51, 4.97, 27.11], [-2.16, 6.26, 37.35], [-3.16, 7.27, 37.35], [-2.15, 6.31, 33.8], [-3.5, 5.98, 33.8], [-2.11, 6.32, 30.47], [-3.11, 7.32, 30.47], [-2.13, 6.3, 27.09], [-3.48, 5.98, 27.09], [-2.83, 8.62, 37.35], [-8.87, 4.58, 37.35], [-2.83, 8.66, 33.8], [-4.18, 8.33, 33.8], [-2.78, 8.68, 30.47], [-8.83, 4.64, 30.47], [-2.8, 8.65, 27.1], [-4.15, 8.32, 27.11], [-4.51, 6.94, 37.35], [-5.51, 7.94, 37.35], [-4.51, 6.98, 33.8], [-5.86, 6.65, 33.8], [-4.46, 7.0, 30.47], [-5.46, 8.0, 30.47], [-4.48, 6.98, 27.11], [-5.83, 6.65, 27.11]], "largest_force_eV_per_A": 0.135}, "notes_on_the_results": {"warnings": ["C has few states at its Fermi level, which its faces, strain or doping can therefore move, and it's calculated without spin–orbit coupling. On this k-mesh its slab shows a gap of 0.18 eV, within which that level is unsure, and the standard errors allow half of it."]}, "run_times": ["structure search with the learned potential PET-MAD and D3 (168 atoms): 743 s on 16 vCPUs (AMD EPYC).", "r²SCAN+rVV10 potentials and edges of a bulk crystal in our DFT code (8 atoms): 6 s on 16 vCPUs (AMD EPYC).", "HSE06 band edges of a bulk crystal in our DFT code (8 atoms): 8 s on 16 vCPUs (AMD EPYC).", "r²SCAN+rVV10 relaxation of a slab in our DFT code, 4 runs (48 to 168 atoms): 45 to 1,331 s each on 16 vCPUs (AMD EPYC).", "r²SCAN+rVV10 single point of a slab in our DFT code (168 atoms): 637 s on 60 vCPUs (Intel Xeon).", "r²SCAN+rVV10 single point of a slab in our DFT code, 2 runs (48 to 120 atoms): 143 s each on 16 vCPUs (AMD EPYC, Intel Xeon)."]}